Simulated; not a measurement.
{"series": "Thermal ALD on Al₃Ti(110) from Ti(N(CH3)2)4", "what_changes": "the co-reactant", "about": "These values are gathered from the members' own records, and the series may have further members that aren't given here. A pair of members is compared in the methods that have both. The methods disagree on it if two put it in opposite orders, each by more than any stated margin, and it's otherwise too close to tell if one is within that margin. Signs are counted likewise. A percentage is null where the mean size is within the margin. Agreement between methods doesn't show that they're right.", "quantities": [{"quantity": "the width of the film's window of self-limited growth up to 400 °C, in K (25 for each temperature in it)", "methods_and_checks": ["Our own mean-field simulations of thermal ALD on one face of the film, every 25 °C from 50 to 650 °C, with rate constants from plane-wave DFT: rev-vdW-DF2's structures and vibrations, and each functional's single points. Doses are 10 Pa of the precursor for 2 s and 100 Pa of each co-reactant for 10 s. optB88-vdW is close kin to rev-vdW-DF2, and RPBE has no dispersion, which can give a molecule a false barrier to landing. The model has only the film's own surface and buries free carbon only where a quantity says so, so it can miss the decomposition that ends a real window. It assumes that by-products never return, so that an uphill cycle can run, that a dose of Si or B limits itself, and that just one layer of a compound film can react in a cycle, and mixes freely. It also assumes that H and a co-reactant's own species don't crowd the precursor's, though in DFT's layers they do. Many windows rest on that, so a note gives rev-vdW-DF2's value with shared crowding where it differs. Each cycle has its own list of steps, whose choice can change a carbon-bearing precursor's growth hundreds of times, and decide whether there is any. A full layer can jam, since a step's products need their whole size in it, which can give a false lack of growth. Growth can be very sensitive to those sizes: making one residue 7% smaller cut one cycle's a hundredfold, and giving fragments that differ only in H their own sizes, in place of one, moved some onsets by over 200 K, in several functionals alike. Growth counts as the film's where it's near its composition, the precursor doesn't go on depositing with its residues, and no one foreign solid stays favoured, with over one atom a nm² of its foreign elements on the face, through all the doses (in unlimited growth, the precursor's) of the last cycle, or of most of the last ones where they swing. One usually is after some dose, so a real film may be impure. Growth doesn't count as self-limited where a longer dose of the precursor, or of a co-reactant with Al or Zn, was found to raise the deposit steeply, to several layers. All four functionals put every checked deposition from a halide, a carbonyl or RuO4 too far uphill, by about half of its enthalpy's mean size, so a lack of growth, or etching, may be false even where they agree. This model missed our pass mark against published processes (70% of each outcome right, and temperatures within 50 K, better than guessing their median and 75% in order). So did an earlier version, whose cases guided its changes. It ran at its own doses, on flat faces, and is fitted to no case, but wasn't built blind to any. Growth counted, self-limited or not, at any temperature that the paper tried, unless one foreign solid stayed favoured. The figures are rev-vdW-DF2's. Its new cases are too few for a pass. Of 6 processes that grew the metal, it grew it in 3, but all of those are just old cases with one more dose. In 6 that grew an oxide or a nitride, it grew no metal, but nothing else either. For 7 precursors, its temperatures of decomposition were a mean 219 K from the published ones (42% of the absolute temperature; +162 K with its sign), or 120 K (23%; +40 K) if their carbon can become graphite, against 85 K for guessing their median. Many of the published ones are only upper bounds, and one is disputed. On the old cases, which are no test of the changes, it grew the metal in 19 of the 24 that did (RPBE in 4, and rev-vdW-DF2 in 2 if every adsorbate crowds every other), and wrongly in 3 of the 11 that didn't. It was off by 78 K (16%; +58 K) in 18 lowest reported temperatures of growth, against 47 K for guessing, and by 267 K (50%; +255 K) in 8 of decomposition, or 126 K (24%; +37 K) with graphite, against 86 K. Temperatures outside 50 to 650 °C count as those ends, and without graphite 9 of the 15 precursors didn't decompose below 650 °C. Most of the processes that grew the metal burn the ligands of Ru, Rh or Ir, and none confirms the model's growth from a chloride, or of a silicide or an aluminide. The model also missed our pass mark on published processes for Co, Cu, Ni, Pt, W and four nitrides, with no silicide or aluminide among them. They were listed beforehand, but the model was then changed after runs on closely related cycles, and a few weren't calculated. In rev-vdW-DF2 it grew the metal in 13 of 15 that did (7 if every adsorbate crowds every other, and 4 in RPBE), though two of those were only a Cu precursor's own decomposition. The count stayed at 13 until more of nitrogen's steps were added, which made it 14, but that came after these results had been seen, so the gain is no test. It grew the metal in just 2 of 12 more that had been set aside as poorer tests. It grew a conducting nitride in 2 of 10 that did, and only from 450 °C. Of 28 that gave an oxide, another nitride or nothing, it wrongly grew the conductor in 11 (4 with that crowding), and nothing in 14. With O₂ or O₃ as the only co-reactant, all 12 processes of Co, Cu, Ni and W really gave oxides, but it gave the metal in 7. It was off by a mean 122 K (23% of the absolute temperature; +89 K with its sign) in 11 lowest reported temperatures of growth, most of all on the nitrides, against 79 K for guessing their median. In 11 temperatures of decomposition, many only bounds and none on Cu or Ni, it was off by 264 K (51%; +264 K), or 135 K (26%; +84 K) with graphite, against 66 K. Those figures count as 650 °C the 2 that didn't grow below that, and the 7 that didn't decompose (1 with graphite)."], "members": [{"member": "Al(C2H5)3", "note": "The precursor's carbon has no sink in the model's main runs, so any that stays shuts the face, and limits the growth by assumption. A lack of deposition by the precursor alone, or a window's upper end, is therefore no sign that it's stable. In the other limit, if its carbon can also become graphite with no barrier, which may be too easy, the precursor alone first goes on depositing at 625 °C in rev-vdW-DF2. Only bare C atoms and chains become graphite, so any other fragments can jam the face, and delay that by over 100 K. Near or below the simulated amounts of C*, DFT's layers rebuild the face or react, so their saturation is unsure, and a real face may go on reacting.", "rev-vdW-DF2": 0.0, "r²SCAN+rVV10": 0.0, "optB88-vdW": 0.0, "RPBE": 0.0}, {"member": "Al(CH3)2Cl and then H2", "note": "The precursor's carbon has no sink in the model's main runs, so any that stays shuts the face, and limits the growth by assumption. A lack of deposition by the precursor alone, or a window's upper end, is therefore no sign that it's stable. In the other limit, if its carbon can also become graphite with no barrier, which may be too easy, the precursor alone first goes on depositing at 625 °C in rev-vdW-DF2. Only bare C atoms and chains become graphite, so any other fragments can jam the face, and delay that by over 100 K. No calculated solid limits how fast AlHCl2 can leave, so that volatility is assumed. Up to 400 °C the film is etched as TiCl4 in only some functionals (225 to 275 °C in RPBE), so that may be their error. Near or below the simulated amounts of C* and N*, DFT's layers rebuild the face or react, so their saturation is unsure, and a real face may go on reacting.", "rev-vdW-DF2": 0.0, "r²SCAN+rVV10": 0.0, "optB88-vdW": 0.0, "RPBE": 0.0}, {"member": "Al(CH3)3", "note": "The precursor's carbon has no sink in the model's main runs, so any that stays shuts the face, and limits the growth by assumption. A lack of deposition by the precursor alone, or a window's upper end, is therefore no sign that it's stable. In the other limit, if its carbon can also become graphite with no barrier, which may be too easy, the precursor alone first goes on depositing at 625 °C in rev-vdW-DF2. Only bare C atoms and chains become graphite, so any other fragments can jam the face, and delay that by over 100 K. Near or below the simulated amounts of C*, DFT's layers rebuild the face or react, so their saturation is unsure, and a real face may go on reacting.", "rev-vdW-DF2": 0.0, "r²SCAN+rVV10": 0.0, "optB88-vdW": 0.0, "RPBE": 0.0}, {"member": "Al(CH3)3 and then H2", "note": "The precursor's carbon has no sink in the model's main runs, so any that stays shuts the face, and limits the growth by assumption. A lack of deposition by the precursor alone, or a window's upper end, is therefore no sign that it's stable. In the other limit, if its carbon can also become graphite with no barrier, which may be too easy, the precursor alone first goes on depositing at 625 °C in rev-vdW-DF2. Only bare C atoms and chains become graphite, so any other fragments can jam the face, and delay that by over 100 K. Near or below the simulated amounts of C* and N*, DFT's layers rebuild the face or react, so their saturation is unsure, and a real face may go on reacting.", "rev-vdW-DF2": 0.0, "r²SCAN+rVV10": 0.0, "optB88-vdW": 0.0, "RPBE": 0.0}, {"member": "Al(CH3CH(CH2)CH3)3", "note": "The precursor's carbon has no sink in the model's main runs, so any that stays shuts the face, and limits the growth by assumption. A lack of deposition by the precursor alone, or a window's upper end, is therefore no sign that it's stable. In the other limit, if its carbon can also become graphite with no barrier, which may be too easy, the precursor alone first goes on depositing at 625 °C in rev-vdW-DF2. Only bare C atoms and chains become graphite, so any other fragments can jam the face, and delay that by over 100 K. Near or below the simulated amounts of C* and N*, DFT's layers rebuild the face or react, so their saturation is unsure, and a real face may go on reacting.", "rev-vdW-DF2": 0.0, "r²SCAN+rVV10": 0.0, "optB88-vdW": 0.0, "RPBE": 0.0}, {"member": "Al(N(CH3)2)3 and then H2", "note": "The precursor's carbon has no sink in the model's main runs, so any that stays shuts the face, and limits the growth by assumption. A lack of deposition by the precursor alone, or a window's upper end, is therefore no sign that it's stable. In the other limit, if its carbon can also become graphite with no barrier, which may be too easy, the precursor alone first goes on depositing at 625 °C in rev-vdW-DF2. Only bare C atoms and chains become graphite, so any other fragments can jam the face, and delay that by over 100 K. Near or below the simulated amounts of C* and N*, DFT's layers rebuild the face or react, so their saturation is unsure, and a real face may go on reacting.", "rev-vdW-DF2": 0.0, "r²SCAN+rVV10": 0.0, "optB88-vdW": 0.0, "RPBE": 0.0}, {"member": "AlCl3 and then H2", "note": "The precursor's carbon has no sink in the model's main runs, so any that stays shuts the face, and limits the growth by assumption. A lack of deposition by the precursor alone, or a window's upper end, is therefore no sign that it's stable. In the other limit, if its carbon can also become graphite with no barrier, which may be too easy, the precursor alone first goes on depositing at 625 °C in rev-vdW-DF2. Only bare C atoms and chains become graphite, so any other fragments can jam the face, and delay that by over 100 K. In rev-vdW-DF2 at 325 to 400 °C a dose converts or removes nearly all of the main solid in the one layer within reach, so with a deeper reach it might go on. Near or below the simulated amounts of C*, Cl* and N*, DFT's layers rebuild the face or react, so their saturation is unsure, and a real face may go on reacting.", "rev-vdW-DF2": 0.0, "r²SCAN+rVV10": 0.0, "optB88-vdW": 0.0, "RPBE": 0.0}, {"member": "AlH(CH3)2", "note": "The precursor's carbon has no sink in the model's main runs, so any that stays shuts the face, and limits the growth by assumption. A lack of deposition by the precursor alone, or a window's upper end, is therefore no sign that it's stable. In the other limit, if its carbon can also become graphite with no barrier, which may be too easy, the precursor alone first goes on depositing at 625 °C in rev-vdW-DF2. Only bare C atoms and chains become graphite, so any other fragments can jam the face, and delay that by over 100 K. Near or below the simulated amounts of C* and N*, DFT's layers rebuild the face or react, so their saturation is unsure, and a real face may go on reacting.", "rev-vdW-DF2": 0.0, "r²SCAN+rVV10": 0.0, "optB88-vdW": 0.0, "RPBE": 0.0}, {"member": "AlH3(N(CH3)3)", "note": "The precursor's carbon has no sink in the model's main runs, so any that stays shuts the face, and limits the growth by assumption. A lack of deposition by the precursor alone, or a window's upper end, is therefore no sign that it's stable. In the other limit, if its carbon can also become graphite with no barrier, which may be too easy, the precursor alone first goes on depositing at 625 °C in rev-vdW-DF2. Only bare C atoms and chains become graphite, so any other fragments can jam the face, and delay that by over 100 K. At 400 °C in rev-vdW-DF2 the cycles don't settle, but swing, and their mean is given. Such swings need the model's uniform layer, and may not be real. Near or below the simulated amounts of C* and N*, DFT's layers rebuild the face or react, so their saturation is unsure, and a real face may go on reacting.", "rev-vdW-DF2": 0.0, "r²SCAN+rVV10": 0.0, "optB88-vdW": 0.0, "RPBE": 0.0}, {"member": "AlI3 and then H2", "note": "The precursor's carbon has no sink in the model's main runs, so any that stays shuts the face, and limits the growth by assumption. A lack of deposition by the precursor alone, or a window's upper end, is therefore no sign that it's stable. In the other limit, if its carbon can also become graphite with no barrier, which may be too easy, the precursor alone first goes on depositing at 625 °C in rev-vdW-DF2. Only bare C atoms and chains become graphite, so any other fragments can jam the face, and delay that by over 100 K. In rev-vdW-DF2 at 350 to 400 °C a dose converts or removes nearly all of the main solid in the one layer within reach, so with a deeper reach it might go on. Near or below the simulated amounts of C* and N*, DFT's layers rebuild the face or react, so their saturation is unsure, and a real face may go on reacting.", "rev-vdW-DF2": 0.0, "r²SCAN+rVV10": 0.0, "optB88-vdW": 0.0, "RPBE": 0.0}], "agreement": {"margin": 25.0, "all methods but RPBE": {"on_each_member's_sign": {"agree": 0, "disagree": 0, "too_close_to_tell": 10}, "on_each_pair's_order": {"agree": 0, "disagree": 0, "too_close_to_tell": 45}}, "all methods": {"on_each_member's_sign": {"agree": 0, "disagree": 0, "too_close_to_tell": 10}, "on_each_pair's_order": {"agree": 0, "disagree": 0, "too_close_to_tell": 45}}, "r²SCAN+rVV10 against rev-vdW-DF2": {"on_each_member's_sign": {"agree": 0, "disagree": 0, "too_close_to_tell": 10}, "on_each_pair's_order": {"agree": 0, "disagree": 0, "too_close_to_tell": 45}, "mean_difference": 0.0, "mean_absolute_difference_as_percent_of_the_mean_size": null, "mean_absolute_difference_in_changes_between_members_as_percent_of_their_mean_size": null}, "optB88-vdW against rev-vdW-DF2": {"on_each_member's_sign": {"agree": 0, "disagree": 0, "too_close_to_tell": 10}, "on_each_pair's_order": {"agree": 0, "disagree": 0, "too_close_to_tell": 45}, "mean_difference": 0.0, "mean_absolute_difference_as_percent_of_the_mean_size": null, "mean_absolute_difference_in_changes_between_members_as_percent_of_their_mean_size": null}, "RPBE against rev-vdW-DF2": {"on_each_member's_sign": {"agree": 0, "disagree": 0, "too_close_to_tell": 10}, "on_each_pair's_order": {"agree": 0, "disagree": 0, "too_close_to_tell": 45}, "mean_difference": 0.0, "mean_absolute_difference_as_percent_of_the_mean_size": null, "mean_absolute_difference_in_changes_between_members_as_percent_of_their_mean_size": null}}}]}